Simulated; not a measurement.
{"material": "P-42₁m BaSe₃(001) on I4₁/amd In₂S₃(001)", "family": "junctions of semiconductors and insulators", "design": {"substrate": "In2S3", "film": "BaSe3", "fit": 1}, "method": "One abrupt interface between two stoichiometric slabs in vacuum, at 0 K, with the film strained to the substrate. Indices are on the axes of each space group's standard setting. Each crystal was relaxed beforehand in r²SCAN+rVV10 in VASP. The learned potential PET-MAD ranked its faces and endings, and with D3 chose the arrangement, and but for magnetic metals and some other magnets set the film's thinning and inner displacements and each slab's far face, which DFT holds as they are. r²SCAN+rVV10 in our DFT code (PAW, 480 eV, dipole correction) relaxed up to 6 Å on each side of the interface, and the same atoms of each slab alone, for up to three pairs of endings. The values are those of the pair with the highest work of separation less the cost of its two cuts, which is the potential's less what the bare slabs gain in DFT. Band edges are those of the unstrained bulk crystals in HSE06, plus any spin–orbit shift from r²SCAN in VASP, lined up by the atoms' potentials in each slab's middle, and followed to the interface along any field there.", "check_against_measurements": {"summary": "The valence offsets were compared with published measurements on 103 pairs, whatever face was measured, and the conduction offsets on 40, many of them derived from measured gaps. They were 0.91 and 0.93 eV off (root mean square). Half of the valence offsets were within 0.38 eV, but 19 missed by over 1 eV, and the worst by 3.9 eV. Sorted afterwards, those with a face that is said to be made neutral by a partly filled plane, or with a warning of a field, did no better than predicting no change, and those with a gap of over 6 eV were about 1.2 eV off. The work and the dipole are unchecked. About a fifth of the library was added after this comparison: most of its magnets, ordered alloys and semimetals, every crystal of over 24 atoms, and those with Pr, Nd or a noble gas.", "properties": {"valence offset": {"bar": "missed, with a mean error in a change of 0.92 eV, against a bar of 0.35 and 1.76 for predicting no change", "least_change_taken_as_resolved": "0.95 eV"}, "conduction offset": {"bar": "missed, with a mean error in a change of 0.70 eV, against a bar of 0.35 and 1.42 for predicting no change", "least_change_taken_as_resolved": "0.95 eV"}}}, "known_limit": "Our DFT code often warns that a k-mesh, which is shifted off Γ, lacks the crystal's symmetry. For 107 bulk crystals with that warning, the HSE06 gaps were within 0.1 eV of VASP's. Its effect on the slabs is untested.", "warnings": ["Only those faces of In₂S₃ that have small cells were tried, so it may have one of lower energy.", "Nothing tests how far the two crystals would react in time, or whether this interface could be grown. Other faces, endings or oxygen contents can give very different values."], "caution": "Some of these results are doubtful; see the notes after them.", "substrate": {"formula": "In2S3", "space_group": "I4_1/amd", "lattice_lengths_A": [7.643, 7.643, 32.488], "face": "(001)", "cells_in_the_ending": 1, "outer_planes_before_relaxing": "In₂S₄, In at 1.3 Å, In₂S₄ at 2.8 Å", "on_the_relaxed_bare_face": "each element's outermost atom lies at a depth of 0.0 Å for S and 0.6 Å for In", "hse06_gap_eV": 1.93, "r2scan_rvv10_gap_without_spin_orbit_coupling_eV": 1.45, "spin_orbit_coupling_included": true, "bare_ionisation_energy_eV": 6.74, "bare_electron_affinity_eV": 4.81}, "film": {"formula": "BaSe3", "space_group": "P-42_1m", "lattice_lengths_A": [7.308, 7.308, 4.229], "face": "(001)", "cells_in_the_ending": 1, "outer_planes_before_relaxing": "Se₂, Se at 1.3 Å, Ba₂ at 2.1 Å, Se at 2.8 Å (the cut goes through a plane of Se₄, and leaves it partly filled, with Se₂)", "on_the_relaxed_bare_face": "each element's outermost atom lies at a depth of 0.0 Å for Se and 1.7 Å for Ba", "note": "The lattice lengths are the unstrained crystal's, and the bare levels the strained film's.", "hse06_gap_eV": 1.86, "r2scan_rvv10_gap_without_spin_orbit_coupling_eV": 1.33, "spin_orbit_coupling_included": true, "bare_ionisation_energy_eV": 6.32, "bare_electron_affinity_eV": 4.46}, "fit": "1 cell of BaSe₃(001) on 1 of In₂S₃(001), with [010] along [010], in 58.4 Å² and 108 atoms; the film is strained by +4.6% and +4.6% in the plane and −2.4% along its normal", "values": {"valence_offset_eV": -0.01, "conduction_offset_eV": -0.09, "work_of_separation_J_per_m2": 0.33, "shortest_distance_across_A": 2.79, "interface_dipole_eV": -0.44, "alignment": "between types I and II, as the two valence edges are nearly level"}, "standard_errors": {}, "definitions": {"valence_offset_eV": "The film's valence edge less the substrate's.", "conduction_offset_eV": "The film's conduction edge less the substrate's.", "work_of_separation_J_per_m2": "The energy to part the interface into two relaxed slabs, with the film still strained.", "shortest_distance_across_A": "The shortest distance between an atom of the substrate and one of the film.", "interface_dipole_eV": "How far joining raises the film's levels against the substrate's, from where a common vacuum level puts them."}, "search": ["the learned potential PET-MAD, with D3's dispersion, relaxed 32 placings, and has a work of separation of 0.32 J/m² for this one", "In₂S₃ ends, before relaxing and in one cell of its face, in In₂S₄, In at 1.3 Å, In₂S₄ at 2.8 Å", "BaSe₃ ends, before relaxing and in one cell of its face, in Se₂, Se at 1.3 Å, Ba₂ at 2.1 Å, Se at 2.8 Å (the cut goes through a plane of Se₄, and leaves it partly filled, with Se₂)"], "other_endings": [], "bonding": "shortest distance across 2.79 Å (Se–In, the film's atom first); contacts within 1.17 times their covalent radii and 0.7 Å of both atoms' shortest: Se–In 1.7 per nm² at 2.79 Å", "structure": {"cell_A": [[7.643, 0.0, 0.0], [0.0, 7.643, 0.0], [0.0, 0.0, 64.0]], "symbols": "S S In In S S In S S In In S S In S S In In S S S S In In S S In S S In In S S In S S In In S S S S In In S S In S S In In S S In S S In In S S Se Se Se Ba Ba Se Se Se Se Se Se Ba Ba Se Se Se Se Se Se Ba Ba Se Se Se Se Se Se Ba Ba Se Se Se Se Se Se Ba Ba Se Se Se Se Se Se Ba Ba Se Se Se", "substrate_atoms": 60, "positions_from_the_learned_potential_A": [[2.12, 3.82, 7.58], [5.52, 3.82, 7.59], [3.82, 5.73, 8.15], [3.82, 1.91, 8.15], [5.58, 7.64, 8.02], [2.06, 7.64, 8.02], [7.64, 3.82, 8.92], [3.82, 5.84, 10.67], [3.82, 1.8, 10.67], [5.81, 0.0, 10.56], [1.83, 7.64, 10.56], [0.0, 1.9, 10.57], [7.64, 5.74, 10.57], [3.82, 3.82, 12.05], [5.8, 0.0, 13.12], [1.84, 0.0, 13.12], [0.0, 1.76, 13.25], [0.0, 5.88, 13.25], [1.74, 3.82, 13.4], [5.9, 3.82, 13.4], [7.64, 2.08, 15.87], [7.64, 5.56, 15.87], [2.06, 3.82, 16.02], [5.58, 3.82, 16.02], [3.82, 5.66, 16.15], [3.82, 1.98, 16.15], [0.0, 0.0, 17.22], [1.96, 3.82, 18.67], [5.68, 3.82, 18.67], [3.82, 5.73, 18.7], [3.82, 1.91, 18.7], [5.68, 7.64, 18.73], [1.96, 7.64, 18.73], [0.0, 3.82, 20.17], [3.82, 5.8, 21.24], [3.82, 1.84, 21.24], [5.58, 0.0, 21.38], [2.06, 0.0, 21.38], [0.0, 1.74, 21.52], [0.0, 5.9, 21.52], [5.9, 7.64, 24.0], [1.74, 7.64, 24.0], [7.64, 2.06, 24.14], [7.64, 5.58, 24.14], [1.84, 3.82, 24.27], [5.8, 3.82, 24.27], [3.83, 7.57, 25.32], [7.64, 1.93, 26.8], [7.64, 5.73, 26.83], [1.89, 3.86, 26.78], [5.8, 3.83, 26.84], [3.85, 5.66, 26.85], [3.84, 1.97, 26.68], [7.6, 0.03, 28.45], [2.03, 3.74, 29.25], [5.57, 3.71, 29.38], [3.78, 5.6, 29.51], [3.79, 1.84, 29.18], [5.52, 7.62, 29.86], [2.05, 7.64, 29.84], [4.81, 1.6, 56.41], [7.56, 6.5, 56.42], [6.18, 0.22, 55.04], [6.19, 4.04, 54.61], [2.36, 0.23, 54.6], [2.37, 4.05, 53.8], [3.83, 5.5, 52.59], [0.91, 2.59, 52.6], [4.75, 1.67, 52.37], [7.64, 6.42, 52.37], [6.19, 0.23, 51.11], [6.19, 4.05, 50.39], [2.37, 0.23, 50.39], [2.37, 4.05, 49.67], [3.79, 5.5, 48.38], [0.95, 2.61, 48.37], [4.75, 1.65, 48.27], [7.64, 6.45, 48.28], [6.19, 0.23, 46.98], [6.19, 4.05, 46.26], [2.37, 0.23, 46.26], [2.37, 4.05, 45.54], [3.79, 5.5, 44.25], [0.95, 2.61, 44.25], [4.75, 1.65, 44.15], [7.64, 6.45, 44.15], [6.19, 0.23, 42.85], [6.19, 4.05, 42.14], [2.37, 0.23, 42.13], [2.37, 4.05, 41.42], [3.79, 5.5, 40.12], [0.95, 2.61, 40.12], [4.75, 1.65, 40.02], [7.64, 6.45, 40.02], [6.19, 0.23, 38.73], [6.19, 4.05, 38.01], [2.37, 0.23, 38.01], [2.37, 4.05, 37.39], [3.78, 5.48, 36.07], [0.92, 2.62, 36.09], [4.74, 1.66, 35.7], [0.04, 6.46, 35.85], [6.26, 0.21, 34.55], [6.2, 4.19, 33.91], [2.2, 0.42, 33.68], [2.17, 4.01, 33.48], [3.73, 5.5, 32.27], [0.75, 2.78, 32.09]], "relaxed_positions_A": [[2.12, 3.82, 7.58], [5.52, 3.82, 7.59], [3.82, 5.73, 8.15], [3.82, 1.91, 8.15], [5.58, 7.64, 8.02], [2.06, 7.64, 8.02], [7.64, 3.82, 8.92], [3.82, 5.84, 10.67], [3.82, 1.8, 10.67], [5.81, 0.0, 10.56], [1.83, 7.64, 10.56], [0.0, 1.9, 10.57], [7.64, 5.74, 10.57], [3.82, 3.82, 12.05], [5.8, 0.0, 13.12], [1.84, 0.0, 13.12], [0.0, 1.76, 13.25], [0.0, 5.88, 13.25], [1.74, 3.82, 13.4], [5.9, 3.82, 13.4], [7.64, 2.08, 15.87], [7.64, 5.56, 15.87], [2.06, 3.82, 16.02], [5.58, 3.82, 16.02], [3.82, 5.66, 16.15], [3.82, 1.98, 16.15], [0.0, 0.0, 17.22], [1.96, 3.82, 18.67], [5.68, 3.82, 18.67], [3.82, 5.73, 18.7], [3.82, 1.91, 18.7], [5.68, 7.64, 18.73], [1.96, 7.64, 18.73], [0.0, 3.82, 20.17], [3.82, 5.8, 21.24], [3.82, 1.84, 21.24], [5.58, 0.0, 21.38], [2.06, 0.0, 21.38], [0.0, 1.74, 21.52], [0.0, 5.9, 21.52], [5.9, 7.64, 24.0], [1.74, 7.64, 24.0], [7.64, 2.06, 24.14], [7.64, 5.58, 24.14], [1.84, 3.82, 24.27], [5.8, 3.82, 24.27], [3.83, 7.58, 25.31], [7.64, 1.93, 26.81], [7.64, 5.73, 26.84], [1.89, 3.85, 26.79], [5.8, 3.83, 26.84], [3.85, 5.66, 26.85], [3.84, 1.97, 26.7], [7.6, 0.03, 28.46], [2.03, 3.76, 29.28], [5.58, 3.73, 29.4], [3.79, 5.62, 29.49], [3.78, 1.86, 29.21], [5.51, 7.63, 29.88], [2.05, 7.64, 29.86], [4.8, 1.6, 56.4], [7.55, 6.5, 56.4], [6.18, 0.22, 55.03], [6.19, 4.04, 54.59], [2.35, 0.23, 54.59], [2.36, 4.05, 53.79], [3.82, 5.5, 52.58], [0.9, 2.59, 52.59], [4.74, 1.67, 52.35], [7.63, 6.42, 52.35], [6.19, 0.23, 51.09], [6.18, 4.05, 50.38], [2.36, 0.23, 50.38], [2.36, 4.05, 49.66], [3.78, 5.5, 48.36], [0.94, 2.6, 48.36], [4.74, 1.65, 48.26], [7.63, 6.45, 48.26], [6.19, 0.23, 46.97], [6.18, 4.05, 46.25], [2.36, 0.23, 46.25], [2.36, 4.05, 45.53], [3.78, 5.5, 44.24], [0.94, 2.6, 44.24], [4.74, 1.65, 44.14], [7.63, 6.45, 44.14], [6.19, 0.23, 42.84], [6.18, 4.05, 42.13], [2.36, 0.23, 42.12], [2.36, 4.05, 41.41], [3.78, 5.5, 40.11], [0.94, 2.6, 40.11], [4.74, 1.65, 40.01], [7.63, 6.45, 40.01], [6.19, 0.23, 38.71], [6.18, 4.05, 38.0], [2.36, 0.23, 38.0], [2.37, 4.05, 37.42], [3.76, 5.46, 36.08], [0.93, 2.63, 36.11], [4.75, 1.64, 35.69], [0.01, 6.46, 35.86], [6.24, 0.19, 34.53], [6.21, 4.16, 33.87], [2.2, 0.37, 33.63], [2.2, 4.02, 33.51], [3.75, 5.49, 32.27], [0.79, 2.78, 32.1]], "largest_force_eV_per_A": 0.064}, "notes_on_the_results": {"warnings": ["In the slab of BaSe₃, the elements' potentials have shifted from the bulk's by amounts that differ by 0.36 eV, and their mean places its edges.", "BaSe₃'s bare levels, and so the dipole, are those of its partly filled plane, and may be far from a real surface's. So may the line-up, where the crystals hardly bond."]}, "run_times": ["structure search with the learned potential PET-MAD and D3 (108 atoms): 198 s on 16 vCPUs (AMD EPYC).", "r²SCAN+rVV10 potentials and edges of a bulk crystal in our DFT code, 2 runs (8 to 40 atoms): 6 to 16 s each on 16 vCPUs (AMD EPYC).", "HSE06 band edges of a bulk crystal in our DFT code (40 atoms): 16 s on 60 vCPUs (AMD EPYC).", "HSE06 band edges of a bulk crystal in our DFT code (8 atoms): 23 s on 16 vCPUs (AMD EPYC).", "r²SCAN+rVV10 relaxation of a slab in our DFT code, 3 runs (48 to 108 atoms): 20 to 264 s each on 16 vCPUs (AMD EPYC, Intel Xeon).", "r²SCAN+rVV10 single point of a slab in our DFT code, 3 runs (48 to 108 atoms): 41 to 387 s each on 16 vCPUs (AMD EPYC, Intel Xeon)."]}